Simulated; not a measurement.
{"property": "wetting of a surface by a metal: the energies of its first pseudomorphic layers", "metal": "Os", "substrate": "W(110)", "series": ["Whole layers on W(110), by the metal", "Whole layers of Os, by the substrate"], "slab": "The slab was cut from the bulk crystal, and its lowest 2 atoms are held. Its cell has 8 atoms.", "method": "Plane-wave PAW DFT, with a dipole correction, a 17×15 k-mesh and 0.15 eV of Gaussian smearing, from which the energies are extrapolated to none. r²SCAN+rVV10 (cutoff 570 eV) chose the structures. PBEsol (420 eV), rev-vdW-DF2 (420 eV) and RPBE (420 eV) relaxed those again wherever they give a value, with no wider search. Each of these has its own lattice constant. In the DFT code each final energy had a search for lower electronic states with collinear spins, which doesn't try every magnetic order. There is no spin–orbit, zero-point or thermal term, and no vibrations were calculated. The free atom is in each method's lowest state, which needn't be the real atom's.", "search": "Each layer has one atom in the face's smallest cell. It was relaxed from each deep hollow of the best stack so far. Each method then relaxed the best again from a shifted start with no symmetry, while the other places may be saddles. The buried layer began as the first, with its atom and the substrate's top one swapped. The face's smallest cell allows nothing with a longer period, such as a slightly denser or looser layer, a dislocation, a ripple, or an alloy or antiferromagnetic order within a layer, any of which could lie lower. The clean face is unreconstructed too, which favours wetting where the real one reconstructs.", "definitions": "A layer's energy is the best stack's with it less the best without it, for each atom, over the unstrained bulk metal. If the first is negative, a whole layer is lower than large islands on this bare surface, so the metal wets it in equilibrium. If it's positive, this pseudomorphic layer alone doesn't wet.", "known_errors": "This method missed our own mark against measurements. In r²SCAN+rVV10 the first layer's sign gave the observed growth in 29 of 35 pairs, and wrongly said 'wets' in 1 and 'does not wet' in 5, while guessing that metals alone are wetted gets 29. Most of the latter misses are cobalt's. Real growth needn't be in equilibrium, and no nitride or carbide was among those pairs. On twelve of their own faces, metals' layers, which should be zero, were within 0.04 eV of it (about 1% of their cohesive energies). The smallest cell can hold a layer that isn't stable. Growing a stack layer by layer can miss a lower one. ", "doubts": ["Some of these results are doubtful; see the notes after them."], "layers'_energies_over_the_bulk_metal_eV": {"layer 1": {"r²SCAN+rVV10": 0.12, "PBEsol": 0.16, "rev-vdW-DF2": 0.11, "RPBE": 0.06}, "layer 2": {"r²SCAN+rVV10": 0.64, "PBEsol": 0.62, "rev-vdW-DF2": 0.6, "RPBE": 0.59}, "layer 3": {"r²SCAN+rVV10": 0.45, "PBEsol": 0.44, "rev-vdW-DF2": 0.42, "RPBE": 0.41}}, "agreement_on_the_sign": {"layer 1": "all 4 methods agree", "layer 2": "all 4 methods agree", "layer 3": "all 4 methods agree"}, "first_layer's_change_of_the_surface_energy_J_per_m2": {"r²SCAN+rVV10": 0.28, "PBEsol": 0.36, "rev-vdW-DF2": 0.26, "RPBE": 0.14}, "first_layer's_binding_against_free_atoms_eV": {"r²SCAN+rVV10": 8.44, "PBEsol": 9.3, "rev-vdW-DF2": 8.6, "RPBE": 7.53}, "first_layer_buried_under_the_substrate's_top_layer_over_lying_on_it_eV": {"r²SCAN+rVV10": 0.59, "PBEsol": 0.52, "rev-vdW-DF2": 0.53, "RPBE": 0.58}, "free_atom's_unpaired_electrons": {"r²SCAN+rVV10": 4.0, "PBEsol": 4.0, "rev-vdW-DF2": 4.0, "RPBE": 4.0}, "bulk_metal_cohesive_energy_eV": {"r²SCAN+rVV10": 8.56, "PBEsol": 9.46, "rev-vdW-DF2": 8.71, "RPBE": 7.59}, "in_r²SCAN+rVV10": {"surface_cell_ang": [[2.738, 0.0], [1.825, 2.581]], "bulk_metal": "hcp, with a = 2.731 Å and c = 4.309 Å", "principal_strains_of_the_layers_percent": {"against its own hcp (0001)": [15.8, -5.5], "against bcc (110) at the same volume per atom": [4.3, 4.3]}, "clean_slab": {"work_function_eV": 4.96}, "with 1 layer": {"neighbours_beneath_from_the_first_layer_up": ["3 W at 2.63 Å"], "bader_charges_from_the_first_layer_up_e": [-0.44], "Hirshfeld_moments_from_the_first_layer_up_muB": [0.0], "top_layer's_d_band_centre_within_-10_to_8_eV_of_the_Fermi_level_eV": -1.35, "work_function_eV": 4.72, "atoms_ang": ["W 0.000 0.000 2.000", "W 0.913 1.291 4.236", "W 0.000 -0.001 6.476", "W 0.913 1.290 8.709", "W 0.002 -0.001 10.948", "W 0.913 1.290 13.180", "W -0.010 0.006 15.414", "W 0.889 1.306 17.664", "Os 2.264 2.271 19.693"]}, "with 2 layers": {"neighbours_beneath_from_the_first_layer_up": ["1 W at 2.68 Å, 1 W at 2.69 Å and 1 W at 2.89 Å", "1 Os at 2.54 Å and 2 Os at 2.63 Å"], "bader_charges_from_the_first_layer_up_e": [-0.2, -0.1], "Hirshfeld_moments_from_the_first_layer_up_muB": [0.0, 0.0], "top_layer's_d_band_centre_within_-10_to_8_eV_of_the_Fermi_level_eV": -1.69, "work_function_eV": 5.21, "atoms_ang": ["W 0.000 0.000 2.000", "W 0.913 1.291 4.236", "W 0.000 0.000 6.477", "W 0.912 1.291 8.710", "W -0.001 0.000 10.950", "W 0.911 1.292 13.185", "W -0.003 0.002 15.419", "W 0.897 1.302 17.657", "Os 1.562 2.768 19.806", "Os 3.011 3.678 21.801"]}, "with 3 layers": {"neighbours_beneath_from_the_first_layer_up": ["2 W at 2.67 Å and 1 W at 2.95 Å", "1 Os at 2.62 Å, 1 Os at 2.69 Å and 1 Os at 2.70 Å", "1 Os at 2.56 Å and 2 Os at 2.62 Å, and straight above Os at a depth of 4.08 Å"], "top_layer's_other_places_over_this_one_eV": {"1 Os at 2.59 Å and 2 Os at 2.63 Å": 0.35}, "bader_charges_from_the_first_layer_up_e": [-0.33, 0.1, -0.09], "Hirshfeld_moments_from_the_first_layer_up_muB": [0.0, 0.0, 0.0], "top_layer's_d_band_centre_within_-10_to_8_eV_of_the_Fermi_level_eV": -1.71, "work_function_eV": 5.18, "atoms_ang": ["W 0.000 0.000 2.000", "W 0.913 1.291 4.236", "W 0.000 0.002 6.475", "W 0.913 1.295 8.709", "W 0.002 0.006 10.947", "W 0.915 1.298 13.180", "W 0.004 0.008 15.416", "W 0.909 1.304 17.653", "Os 1.653 2.716 19.796", "Os 3.099 3.630 21.879", "Os 3.492 5.288 23.872"]}, "with the buried layer": {"top_atoms_ang": ["W 0.911 1.293 13.179", "W 0.012 -0.008 15.412", "Os 0.954 1.263 17.568", "W 1.326 2.937 19.665"]}}, "notes_on_the_results": {"doubts": ["With the buried layer, a layer moved from r²SCAN+rVV10's structure by 0.3 Å in PBEsol and 0.3 Å in rev-vdW-DF2, so that energy is of another structure, which also affects any that is counted from it."]}, "run_times": ["r²SCAN+rVV10 relaxation of a bulk metal in the DFT code, 2 runs (1 to 2 atoms): 9 to 18 s each on 8 vCPUs (AMD EPYC).", "r²SCAN+rVV10 relaxation of a clean slab (8 atoms): 81 s on 16 vCPUs (AMD EPYC).", "r²SCAN+rVV10 relaxation of whole layers, with the search for lower states, in the DFT code, 13 runs (9 to 11 atoms): 342 to 802 s each on 8 vCPUs (AMD EPYC).", "r²SCAN+rVV10 relaxation of whole layers from a shifted start, with no symmetry, in the DFT code, 4 runs (9 to 11 atoms): 121 to 210 s each on 8 vCPUs (AMD EPYC).", "PBEsol relaxation of a bulk metal in the DFT code, 2 runs (1 to 2 atoms): 8 to 9 s each on 8 vCPUs (AMD EPYC).", "PBEsol relaxation of a clean slab (8 atoms): 12 s on 16 vCPUs (AMD EPYC).", "PBEsol relaxation of whole layers, with the search for lower states, in the DFT code, 4 runs (9 to 11 atoms): 114 to 188 s each on 8 vCPUs (AMD EPYC).", "PBEsol relaxation of whole layers from a shifted start, with no symmetry, in the DFT code, 4 runs (9 to 11 atoms): 42 to 81 s each on 8 vCPUs (AMD EPYC).", "rev-vdW-DF2 relaxation of a bulk metal in the DFT code, 2 runs (1 to 2 atoms): 12 to 17 s each on 8 vCPUs (AMD EPYC).", "rev-vdW-DF2 relaxation of a clean slab (8 atoms): 13 s on 16 vCPUs (AMD EPYC).", "rev-vdW-DF2 relaxation of whole layers, with the search for lower states, in the DFT code, 4 runs (9 to 11 atoms): 109 to 176 s each on 8 vCPUs (AMD EPYC, Intel Xeon).", "rev-vdW-DF2 relaxation of whole layers from a shifted start, with no symmetry, in the DFT code, 4 runs (9 to 11 atoms): 52 to 85 s each on 8 vCPUs (AMD EPYC).", "RPBE relaxation of a bulk metal in the DFT code, 2 runs (1 to 2 atoms): 7 to 9 s each on 8 vCPUs (AMD EPYC).", "RPBE relaxation of a clean slab (8 atoms): 15 s on 16 vCPUs (AMD EPYC).", "RPBE relaxation of whole layers, with the search for lower states, in the DFT code, 4 runs (9 to 11 atoms): 103 to 177 s each on 8 vCPUs (AMD EPYC).", "RPBE relaxation of whole layers from a shifted start, with no symmetry, in the DFT code, 4 runs (9 to 11 atoms): 41 to 80 s each on 8 vCPUs (AMD EPYC).", "r²SCAN+rVV10 single point of a clean slab, with the search for lower states, in the DFT code (8 atoms): 94 s on 16 vCPUs (AMD EPYC).", "r²SCAN+rVV10 states of a free atom in the DFT code (1 atoms): 363 s on 8 vCPUs (AMD EPYC).", "PBEsol single point of a clean slab, with the search for lower states, in the DFT code (8 atoms): 36 s on 16 vCPUs (AMD EPYC).", "PBEsol states of a free atom in the DFT code (1 atoms): 23 s on 8 vCPUs (AMD EPYC).", "rev-vdW-DF2 single point of a clean slab, with the search for lower states, in the DFT code (8 atoms): 37 s on 16 vCPUs (AMD EPYC).", "rev-vdW-DF2 states of a free atom in the DFT code (1 atoms): 43 s on 8 vCPUs (AMD EPYC).", "RPBE single point of a clean slab, with the search for lower states, in the DFT code (8 atoms): 39 s on 16 vCPUs (AMD EPYC).", "RPBE states of a free atom in the DFT code (1 atoms): 55 s on 8 vCPUs (AMD EPYC)."]}